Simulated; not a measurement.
{"material": "Fm-3m Cu(111) on Cmcm SnSe(010)", "family": "metals on semiconductors and insulators", "design": {"substrate": "SnSe Cmcm", "film": "Cu", "fit": 1}, "method": "One abrupt interface between two stoichiometric slabs in vacuum, at 0 K, with the film strained to the substrate. Indices are on the axes of each space group's standard setting. Each crystal was relaxed beforehand in r²SCAN+rVV10 in VASP. The learned potential PET-MAD ranked its faces and endings, and with D3 chose the arrangement, and but for magnetic metals and some other magnets set the film's thinning and inner displacements and each slab's far face, which DFT holds as they are. r²SCAN+rVV10 in our DFT code (PAW, 480 eV, dipole correction) relaxed up to 6 Å on each side of the interface, and the same atoms of each slab alone, for up to three pairs of endings. The values are those of the pair with the highest work of separation less the cost of its two cuts, which is the potential's less what the bare slabs gain in DFT. Band edges are those of the unstrained bulk crystals in HSE06, plus any spin–orbit shift from r²SCAN in VASP, lined up by the atoms' potentials in each slab's middle, and followed to the interface along any field there.", "check_against_measurements": {"summary": "The barriers were compared with published measurements on 249 pairs, whatever face was measured and with a pair's two barriers related by its measured gap, and were 0.45 eV off for electrons and 0.53 for holes (root mean square), with the largest misses on wide gaps. Their differences between two substrates under one metal beat predicting none, though for electrons only narrowly without the gaps of over 5 eV, but those between two metals on one substrate didn't: they were 0.44 eV off against 0.38, though 70% of those measured at 0.2 eV or more had the right sign. The works were compared with those of 62 pairs, mostly from liquid drops on ceramics or glass and then raised by 28% (the median by which the solid metals' calculated surface energies exceed their liquids' measured surface tensions), and were 0.76 J/m² too high on average, most of all on nitrides, SiC and diamond, and their differences were worse than predicting none (1.04 against 0.54 J/m²). The dipole is unchecked. Where two metals' barriers were calculated to differ by 0.65 eV or more, the measured difference was typically a third of that, so a ranking of metals is the calculation's, and may not hold in real contacts. The 25 electron barriers that were calculated at 0.6 eV or less, with 1.5 eV or more for holes, were 0.5 eV too low on average. About a fifth of the library was added after this comparison: most of its magnets, ordered alloys and semimetals, every crystal of over 24 atoms, and those with Pr, Nd or a noble gas. Eleven electron barriers with those metals, seven of them Cr's, were then 0.77 eV off, or 0.43 without Cr on BN, which was 2.2 eV too low. Three more were stopped unfinished.", "properties": {"electron barrier": {"bar": "missed, with an error in a change of substrate of 0.63 eV, against a bar of 0.40 and 1.31 for predicting no change", "least_change_taken_as_resolved": "0.65 eV"}, "hole barrier": {"bar": "missed, with an error in a change of substrate of 0.80 eV, against a bar of 0.40 and 1.71 for predicting no change", "least_change_taken_as_resolved": "0.8 eV"}}, "failed": {"a barrier's change between two metals on one substrate": "an error of 0.44 eV, against a bar of 0.40 and 0.38 for predicting no change", "work of separation": "an error in a change of 1.04 J/m², against a bar of 0.45 and 0.54 for predicting no change"}}, "warnings": ["Nothing tests how far the two crystals would react in time, or whether this interface could be grown. Other faces, endings or oxygen contents can give very different values."], "caution": "Some of these results are doubtful; see the notes after them.", "substrate": {"formula": "SnSe", "space_group": "Cmcm", "lattice_lengths_A": [4.255, 11.738, 4.228], "face": "(010)", "cells_in_the_ending": 1, "outer_planes_before_relaxing": "SnSe, SnSe at 2.8 Å", "on_the_relaxed_bare_face": "each element's outermost atom lies at a depth of 0.0 Å for Sn and 0.3 Å for Se", "hse06_gap_eV": 0.49, "r2scan_rvv10_gap_without_spin_orbit_coupling_eV": 0.32, "spin_orbit_coupling_included": true, "bare_ionisation_energy_eV": 4.43, "bare_electron_affinity_eV": 3.95}, "film": {"formula": "Cu", "space_group": "Fm-3m", "lattice_lengths_A": [3.569, 3.569, 3.569], "face": "(111)", "cells_in_the_ending": 1, "outer_planes_before_relaxing": "Cu, Cu at 2.1 Å", "note": "The lattice lengths are the unstrained crystal's, and the bare levels the strained film's.", "bare_work_function_eV": 5.0}, "fit": "10 cells of Cu(111) on 3 of SnSe(010), with [1-21] along [100], in 54.0 Å² and 108 atoms; the film is strained by +0.5% and −2.7% in the plane and +0.7% along its normal", "values": {"electron_barrier_eV": 0.24, "hole_barrier_eV": 0.25, "work_of_separation_J_per_m2": 1.13, "shortest_distance_across_A": 2.66, "interface_dipole_eV": 0.82}, "standard_errors": {}, "definitions": {"electron_barrier_eV": "The substrate's conduction edge less the Fermi level.", "hole_barrier_eV": "The Fermi level less the substrate's valence edge.", "work_of_separation_J_per_m2": "The energy to part the interface into two relaxed slabs, with the film still strained.", "shortest_distance_across_A": "The shortest distance between an atom of the substrate and one of the film.", "interface_dipole_eV": "How far joining raises the film's levels against the substrate's, from where a common vacuum level puts them."}, "search": ["the learned potential PET-MAD, with D3's dispersion, relaxed 32 placings, and has a work of separation of 1.32 J/m² for this one", "SnSe ends, before relaxing and in one cell of its face, in SnSe, SnSe at 2.8 Å"], "other_endings": [], "bonding": "shortest distance across 2.66 Å (Cu–Sn, the film's atom first); contacts within 1.17 times their covalent radii and 0.7 Å of both atoms' shortest: Cu–Sn 14.8 per nm² at 2.66–3.06 Å, Cu–Se 7.4 per nm² at 2.79–2.91 Å", "structure": {"cell_A": [[0.0, 4.255, 0.0], [-12.685, 0.0, 0.0], [0.0, 0.0, 48.0]], "symbols": "Sn Se Se Sn Sn Se Se Sn Sn Se Se Sn Sn Se Se Sn Sn Se Se Sn Sn Se Se Sn Sn Se Se Sn Sn Se Se Sn Sn Se Se Sn Sn Se Se Sn Sn Se Se Sn Sn Se Se Sn Cu Cu Cu Cu Cu Cu Cu Cu Cu Cu Cu Cu Cu Cu Cu Cu Cu Cu Cu Cu Cu Cu Cu Cu Cu Cu Cu Cu Cu Cu Cu Cu Cu Cu Cu Cu Cu Cu Cu Cu Cu Cu Cu Cu Cu Cu Cu Cu Cu Cu Cu Cu Cu Cu Cu Cu Cu Cu Cu Cu", "substrate_atoms": 48, "positions_from_the_learned_potential_A": [[-7.54, 4.09, 7.38], [-5.26, 2.06, 7.63], [-7.38, 4.18, 10.08], [-5.44, 1.94, 10.33], [-7.4, 2.13, 13.32], [-5.29, 0.0, 13.56], [-7.4, 2.13, 16.02], [-5.29, 0.0, 16.27], [-7.4, 0.0, 19.19], [-5.29, 2.13, 19.43], [-7.4, 0.0, 21.89], [-5.29, 2.13, 22.14], [-7.34, 2.6, 25.0], [-5.22, 0.2, 25.28], [-7.33, 2.34, 27.82], [-5.22, 0.35, 28.03], [-3.31, 4.09, 7.38], [-1.04, 2.06, 7.63], [-3.16, 4.18, 10.08], [-1.21, 1.94, 10.33], [-3.17, 2.13, 13.32], [-1.06, 0.0, 13.56], [-3.17, 2.13, 16.02], [-1.06, 0.0, 16.27], [-3.17, 0.0, 19.19], [-1.06, 2.13, 19.43], [-3.17, 0.0, 21.89], [-1.06, 2.13, 22.14], [-3.1, 2.6, 24.99], [-1.0, 0.21, 25.29], [-3.12, 2.34, 27.82], [-1.02, 0.36, 28.04], [-11.76, 4.09, 7.38], [-9.49, 2.06, 7.63], [-11.61, 4.18, 10.08], [-9.67, 1.94, 10.33], [-11.63, 2.13, 13.32], [-9.51, 0.0, 13.56], [-11.63, 2.13, 16.02], [-9.51, 0.0, 16.27], [-11.63, 0.0, 19.19], [-9.51, 2.13, 19.43], [-11.63, 0.0, 21.89], [-9.51, 2.13, 22.14], [-11.56, 2.61, 25.01], [-9.45, 0.23, 25.29], [-11.57, 2.33, 27.83], [-9.45, 0.37, 28.05], [-10.53, 4.22, 40.62], [-9.26, 0.65, 38.58], [-9.26, 3.47, 36.53], [-10.52, 4.14, 34.49], [-9.25, 0.57, 32.46], [-9.26, 3.38, 30.43], [-0.38, 4.22, 40.62], [-11.8, 0.65, 38.58], [-11.79, 3.47, 36.53], [-0.38, 4.14, 34.48], [-11.78, 0.55, 32.44], [-11.79, 3.32, 30.31], [-11.8, 2.09, 40.62], [-10.53, 2.78, 38.58], [-10.52, 1.35, 36.53], [-11.79, 2.02, 34.48], [-10.53, 2.69, 32.43], [-10.53, 1.23, 30.42], [-2.92, 4.22, 40.62], [-1.65, 0.65, 38.58], [-1.64, 3.47, 36.53], [-2.92, 4.14, 34.5], [-1.66, 0.56, 32.46], [-1.64, 3.36, 30.4], [-1.65, 2.09, 40.62], [-0.38, 2.78, 38.58], [-0.38, 1.35, 36.53], [-1.64, 2.02, 34.48], [-0.37, 2.7, 32.43], [-0.38, 1.2, 30.47], [-5.45, 4.22, 40.62], [-4.19, 0.65, 38.58], [-4.18, 3.47, 36.53], [-5.45, 4.14, 34.48], [-4.16, 0.55, 32.45], [-4.18, 3.34, 30.34], [-4.19, 2.09, 40.62], [-2.92, 2.78, 38.58], [-2.91, 1.35, 36.53], [-4.19, 2.02, 34.47], [-2.92, 2.69, 32.43], [-2.91, 1.24, 30.37], [-7.99, 4.22, 40.62], [-6.72, 0.65, 38.58], [-6.72, 3.47, 36.53], [-7.99, 4.14, 34.49], [-6.74, 0.55, 32.44], [-6.72, 3.33, 30.3], [-6.72, 2.09, 40.62], [-5.45, 2.78, 38.58], [-5.45, 1.35, 36.53], [-6.72, 2.02, 34.47], [-5.46, 2.7, 32.41], [-5.45, 1.19, 30.49], [-9.26, 2.09, 40.62], [-7.99, 2.78, 38.58], [-7.99, 1.35, 36.53], [-9.26, 2.02, 34.48], [-7.98, 2.69, 32.43], [-7.99, 1.24, 30.38]], "relaxed_positions_A": [[-7.54, 4.09, 7.38], [-5.26, 2.06, 7.63], [-7.38, 4.18, 10.08], [-5.44, 1.94, 10.33], [-7.4, 2.13, 13.32], [-5.29, 0.0, 13.56], [-7.4, 2.13, 16.02], [-5.29, 0.0, 16.27], [-7.4, 0.0, 19.19], [-5.29, 2.13, 19.43], [-7.4, 0.0, 21.89], [-5.29, 2.13, 22.14], [-7.36, 2.56, 24.98], [-5.24, 0.14, 25.25], [-7.36, 2.28, 27.8], [-5.24, 0.33, 28.01], [-3.31, 4.09, 7.38], [-1.04, 2.06, 7.63], [-3.16, 4.18, 10.08], [-1.21, 1.94, 10.33], [-3.17, 2.13, 13.32], [-1.06, 0.0, 13.56], [-3.17, 2.13, 16.02], [-1.06, 0.0, 16.27], [-3.17, 0.0, 19.19], [-1.06, 2.13, 19.43], [-3.17, 0.0, 21.89], [-1.06, 2.13, 22.14], [-3.12, 2.55, 24.97], [-1.02, 0.15, 25.25], [-3.13, 2.29, 27.8], [-1.02, 0.32, 28.02], [-11.76, 4.09, 7.38], [-9.49, 2.06, 7.63], [-11.61, 4.18, 10.08], [-9.67, 1.94, 10.33], [-11.63, 2.13, 13.32], [-9.51, 0.0, 13.56], [-11.63, 2.13, 16.02], [-9.51, 0.0, 16.27], [-11.63, 0.0, 19.19], [-9.51, 2.13, 19.43], [-11.63, 0.0, 21.89], [-9.51, 2.13, 22.14], [-11.58, 2.56, 24.99], [-9.47, 0.16, 25.25], [-11.58, 2.28, 27.8], [-9.47, 0.31, 28.03], [-10.53, 4.25, 40.73], [-9.26, 0.68, 38.69], [-9.26, 3.51, 36.64], [-10.53, 4.18, 34.57], [-9.25, 0.57, 32.53], [-9.26, 3.37, 30.48], [-0.38, 4.25, 40.73], [-11.8, 0.68, 38.69], [-11.79, 3.51, 36.64], [-0.38, 4.18, 34.57], [-11.79, 0.54, 32.5], [-11.8, 3.32, 30.38], [-11.8, 2.12, 40.73], [-10.53, 2.81, 38.69], [-10.53, 1.38, 36.64], [-11.79, 2.05, 34.56], [-10.53, 2.69, 32.5], [-10.53, 1.22, 30.47], [-2.92, 4.25, 40.73], [-1.65, 0.68, 38.69], [-1.65, 3.51, 36.64], [-2.92, 4.17, 34.58], [-1.66, 0.56, 32.53], [-1.64, 3.36, 30.46], [-1.65, 2.12, 40.73], [-0.38, 2.81, 38.69], [-0.38, 1.38, 36.64], [-1.65, 2.05, 34.57], [-0.38, 2.69, 32.49], [-0.38, 1.2, 30.5], [-5.45, 4.25, 40.73], [-4.19, 0.68, 38.69], [-4.18, 3.51, 36.64], [-5.45, 4.18, 34.56], [-4.17, 0.55, 32.52], [-4.18, 3.35, 30.41], [-4.19, 2.12, 40.73], [-2.92, 2.81, 38.69], [-2.91, 1.38, 36.64], [-4.18, 2.05, 34.56], [-2.92, 2.69, 32.49], [-2.91, 1.24, 30.44], [-7.99, 4.25, 40.73], [-6.72, 0.68, 38.69], [-6.72, 3.51, 36.64], [-7.99, 4.17, 34.58], [-6.73, 0.55, 32.5], [-6.72, 3.33, 30.38], [-6.72, 2.12, 40.73], [-5.46, 2.81, 38.69], [-5.45, 1.38, 36.64], [-6.72, 2.05, 34.56], [-5.45, 2.69, 32.48], [-5.45, 1.19, 30.52], [-9.26, 2.12, 40.73], [-7.99, 2.81, 38.69], [-7.99, 1.38, 36.64], [-9.26, 2.05, 34.57], [-7.98, 2.69, 32.49], [-7.99, 1.23, 30.44]], "largest_force_eV_per_A": 0.024}, "notes_on_the_results": {"known_limit": "Against measurements of liquid metals on crystals with a gap, this method's works of separation did worse than predicting no change. They are those of ideal, clean faces, and can be many times the measured ones, above all on diamond, SiC and nitrides. Our DFT code often warns that a k-mesh, which is shifted off Γ, lacks the crystal's symmetry. For 107 bulk crystals with that warning, the HSE06 gaps were within 0.1 eV of VASP's. Its effect on the slabs is untested. "}, "run_times": ["structure search with the learned potential PET-MAD and D3 (108 atoms): 123 s on 16 vCPUs (AMD EPYC).", "r²SCAN+rVV10 potentials and edges of a bulk crystal in our DFT code (4 atoms): 6 s on 16 vCPUs (AMD EPYC).", "HSE06 band edges of a bulk crystal in our DFT code (4 atoms): 9 s on 16 vCPUs (AMD EPYC).", "r²SCAN+rVV10 relaxation of a slab in our DFT code, 3 runs (48 to 108 atoms): 56 to 406 s each on 16 vCPUs (AMD EPYC).", "r²SCAN+rVV10 single point of a slab in our DFT code (108 atoms): 424 s on 60 vCPUs (Intel Xeon).", "r²SCAN+rVV10 single point of a slab in our DFT code, 2 runs (48 to 60 atoms): 117 to 142 s each on 16 vCPUs (AMD EPYC)."]}